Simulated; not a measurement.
{"formula": "RaGdCuS3", "space_group": "Cmcm", "property": "magnetic ordering temperature, exchange couplings and magnons", "method": {"name": "r²SCAN fit to collinear orders' energies, with a classical Monte Carlo", "program": "The DFT code and UppASD 6.0.2", "known_error": "Our tests had too few crystals with such spins to give its error."}, "notes": ["The Curie–Weiss temperature is much rougher than an ordering temperature, and can have the wrong sign where couplings compete.", "A coupling's neighbours are the number of such pairs that an atom of its first site has, on average.", "With the same couplings, quantum spins S would have mean-field and Curie–Weiss temperatures (S + 1)/S times as large as these classical ones.", "The model leaves out the spins' dipolar energy, which matters where they order at a few kelvin.", "The values leave out spin–orbit coupling.", "The remaining notes are on the crystal's structure and ground state.", "Rough estimates, from structures that learned potentials relaxed, put some other structures of this formula higher, and DFT didn't calculate them.", "Nearly all the compounds of Ra from which the hull is built are copies of like elements' compounds, so a missing competing phase is likelier than usual.", "The gap in r²SCAN is typically 20 to 30% too narrow, by our tests.", "r²SCAN can choose the wrong magnetic order, or give one to a crystal that really has none."], "caution": "Some of these results are doubtful; see the notes after them.", "values": {"neel_temperature_K": 1.9, "mean_field_temperature_K": 4.9, "curie_weiss_temperature_K": -6.0, "model_keeps_the_order": true, "magnon_bandwidth_meV": 0.36, "fastest_magnon_speed_km_per_s": 0.2, "mean_spins_with_what_they_induce_μB": {"Gd": 7.0}, "chief_couplings": [{"pair": "Gd–Gd", "distance_Å": 4.07, "neighbours": 2, "spins": "opposed", "J_meV": -0.36}, {"pair": "Gd–Gd", "distance_Å": 5.18, "neighbours": 2, "spins": "opposed", "J_meV": -0.35}, {"pair": "Gd–Gd", "distance_Å": 6.59, "neighbours": 4, "spins": "parallel", "J_meV": -0.04}]}, "structure": {"cell": {"a": 4.072, "b": 13.861, "c": 10.363}, "sites": [["Ra", "4c", 0, 0.2576, 0.25], ["Gd", "4a", 0, 0, 0], ["Cu", "4c", 0, 0.5339, 0.25], ["S", "4c", 0, 0.9389, 0.25], ["S", "8f", 0, 0.3709, 0.5643]], "relaxed_in": "r²SCAN", "starting_structure": "a guess, made by putting other elements into another crystal's structure, with its cell estimated from like compounds, by learned potentials and a fit to DFT's volumes"}, "ground_state": {"method": "r²SCAN", "program": "dft", "energy_above_hull_meV_per_atom": 0, "magnetic_order": "antiferromagnetic"}, "notes_on_the_results": {"notes": ["The couplings are from the energies of collinear orders, with the relaxed crystal held. 12 runs were made, in cells of up to 24 atoms, of which 1 is left out, for moments that changed their sizes or directions. The k-meshes have 20 to 48 points.", "They are fitted to E = −Σ J e·e over pairs of unit vectors, so a positive J favours parallel spins. There are 4 couplings, out to 7.2 Å, which take in those of longer bonds. Of the couplings, 1 is too small to tell from none, and taken as none. The model lacks a coupling between spins two steps apart along a row of neighbours, at 8.1 Å, which no order in a merely doubled cell can show. The fit misses the energies by 0.01 meV per spin, where those energies span 1.4 meV per spin.", "All of one atom's couplings add up to: Gd +1.28 meV. In such a sum each counts as positive where it favours this order. In the model, parallel spins lie 1.4 meV per spin above this order, with the structure held.", "In the model this order is stable against every small turn, so no spiral, canting or other order lies lower. But the coupling that the model lacks, two steps along a row, can turn such an order into a spiral, and usually lowers the ordering temperature. So a spiral isn't ruled out for the crystal.", "In one direction its order has next to no stiffness, since its layers or chains are hardly coupled or since couplings cancel, and a lone layer or chain of such spins never quite orders. So the Monte Carlo's figure is only an estimate: the temperature at which the order spreads across the finite sample that was simulated, or across one of its layers. Whether and where the real crystal orders would depend on its anisotropy and on quantum fluctuations, which are left out.", "The magnons are from linear spin-wave theory without anisotropy. The long waves' speed in the slowest direction couldn't be settled."]}, "run_times": {"this_property": ["r²SCAN single point, 6 runs (24 atoms, 20 k-points, spin-polarised): 36 s to 39 min each on 16 vCPUs (Intel Xeon), summing to 66 min.", "r²SCAN single point, 7 runs (spin-polarised): from 94 s (12 atoms, 48 k-points) to 6.3 min (24 atoms, 20 k-points) on 4 vCPUs (Intel Xeon), summing to 23 min.", "r²SCAN single point, with its SCF unconverged (24 atoms, 20 k-points, spin-polarised): 27 min on 16 vCPUs (Intel Xeon).", "UppASD, classical Heisenberg Monte Carlo temperature scan with the model's ground state and spin waves (4 spins and 16 couplings per cell, supercells of some thousands of spins): 32 s on 16 vCPUs (AMD EPYC).", "Together these used 27 vCPU-hours."]}}